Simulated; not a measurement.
{"series": "Paramagnetic pairs with Si on a site of Ga in crystalline InGaZnO₄, with Ga and Zn ordered in rows, at the charge -1", "what_changes": "its partner (a small v is a vacancy)", "about": "These values are gathered from the members' own records, and the series may have further members that aren't given here. A pair of members is compared in the methods that have both. The methods disagree on it if two put it in opposite orders, each by more than any stated margin, and it's otherwise too close to tell if one is within that margin. Signs are counted likewise. A percentage is null where the mean size is within the margin. Agreement between methods doesn't show that they're right.", "quantities": [{"quantity": "the principal hyperfine coupling of ⁶⁹Ga, for the shell and along the axis where it's largest in HSE06, in MHz", "methods_and_checks": ["These are calculated by DFT in VASP, in HSE06, a dielectric-dependent PBE0, r²SCAN and PBEsol, all at HSE06's static structure, with no spin–orbit coupling. Even in the hybrids, a small isotropic part can be off by tens of per cent or more for that reason, as each record's tests on radicals show. Each cell has one k-point. For the same spin density a coupling goes as 1/S. Against measured couplings, HSE06's median error in size was 7% for nuclei other than transition-metal guests' own, which passed our check, and 39% for those, which missed it: d³ and d⁵ ions were too small, and the d⁷ and d⁸ ions of Co, Ni and Cu too large."], "members": [{"member": "v_Ga, S = 1/2", "note": "never the lowest charge", "HSE06": -92.8, "DD-PBE0": -92.1, "r²SCAN": -87.0, "PBEsol": -72.3}, {"member": "v_In, S = 1/2", "note": "on site 2 of In's 2 kinds (6 O at a mean 2.19 Å in the crystal)", "HSE06": -3.9, "DD-PBE0": -3.83, "r²SCAN": -9.08, "PBEsol": -9.51}], "agreement": {"margin": 1.0, "all methods": {"on_each_member's_sign": {"agree": 2, "disagree": 0}, "on_each_pair's_order": {"agree": 1, "disagree": 0}}, "DD-PBE0 against HSE06": {"on_each_member's_sign": {"agree": 2, "disagree": 0}, "on_each_pair's_order": {"agree": 1, "disagree": 0}, "mean_difference": 0.385, "mean_absolute_difference_as_percent_of_the_mean_size": 0.8, "mean_absolute_difference_in_changes_between_members_as_percent_of_their_mean_size": 0.7}, "r²SCAN against HSE06": {"on_each_member's_sign": {"agree": 2, "disagree": 0}, "on_each_pair's_order": {"agree": 1, "disagree": 0}, "mean_difference": 0.31, "mean_absolute_difference_as_percent_of_the_mean_size": 11.4, "mean_absolute_difference_in_changes_between_members_as_percent_of_their_mean_size": 12.4}, "PBEsol against HSE06": {"on_each_member's_sign": {"agree": 2, "disagree": 0}, "on_each_pair's_order": {"agree": 1, "disagree": 0}, "mean_difference": 7.45, "mean_absolute_difference_as_percent_of_the_mean_size": 27.0, "mean_absolute_difference_in_changes_between_members_as_percent_of_their_mean_size": 29.4}}}, {"quantity": "the principal hyperfine coupling of ¹¹⁵In, for the shell and along the axis where it's largest in HSE06, in MHz", "methods_and_checks": ["These are calculated by DFT in VASP, in HSE06, a dielectric-dependent PBE0, r²SCAN and PBEsol, all at HSE06's static structure, with no spin–orbit coupling. Even in the hybrids, a small isotropic part can be off by tens of per cent or more for that reason, as each record's tests on radicals show. Each cell has one k-point. For the same spin density a coupling goes as 1/S. Against measured couplings, HSE06's median error in size was 7% for nuclei other than transition-metal guests' own, which passed our check, and 39% for those, which missed it: d³ and d⁵ ions were too small, and the d⁷ and d⁸ ions of Co, Ni and Cu too large."], "members": [{"member": "v_Ga, S = 1/2", "note": "never the lowest charge", "HSE06": -12.8, "DD-PBE0": -12.3, "r²SCAN": -25.5, "PBEsol": -28.2}, {"member": "v_In, S = 1/2", "note": "on site 2 of In's 2 kinds (6 O at a mean 2.19 Å in the crystal)", "HSE06": -79.5, "DD-PBE0": -77.9, "r²SCAN": -83.7, "PBEsol": -87.2}], "agreement": {"margin": 1.0, "all methods": {"on_each_member's_sign": {"agree": 2, "disagree": 0}, "on_each_pair's_order": {"agree": 1, "disagree": 0}}, "DD-PBE0 against HSE06": {"on_each_member's_sign": {"agree": 2, "disagree": 0}, "on_each_pair's_order": {"agree": 1, "disagree": 0}, "mean_difference": 1.05, "mean_absolute_difference_as_percent_of_the_mean_size": 2.3, "mean_absolute_difference_in_changes_between_members_as_percent_of_their_mean_size": 1.6}, "r²SCAN against HSE06": {"on_each_member's_sign": {"agree": 2, "disagree": 0}, "on_each_pair's_order": {"agree": 1, "disagree": 0}, "mean_difference": -8.45, "mean_absolute_difference_as_percent_of_the_mean_size": 18.3, "mean_absolute_difference_in_changes_between_members_as_percent_of_their_mean_size": 12.7}, "PBEsol against HSE06": {"on_each_member's_sign": {"agree": 2, "disagree": 0}, "on_each_pair's_order": {"agree": 1, "disagree": 0}, "mean_difference": -11.6, "mean_absolute_difference_as_percent_of_the_mean_size": 25.0, "mean_absolute_difference_in_changes_between_members_as_percent_of_their_mean_size": 11.5}}}, {"quantity": "the principal hyperfine coupling of ¹⁷O, for the shell and along the axis where it's largest in HSE06, in MHz", "methods_and_checks": ["These are calculated by DFT in VASP, in HSE06, a dielectric-dependent PBE0, r²SCAN and PBEsol, all at HSE06's static structure, with no spin–orbit coupling. Even in the hybrids, a small isotropic part can be off by tens of per cent or more for that reason, as each record's tests on radicals show. Each cell has one k-point. For the same spin density a coupling goes as 1/S. Against measured couplings, HSE06's median error in size was 7% for nuclei other than transition-metal guests' own, which passed our check, and 39% for those, which missed it: d³ and d⁵ ions were too small, and the d⁷ and d⁸ ions of Co, Ni and Cu too large."], "members": [{"member": "v_Ga, S = 1/2", "note": "never the lowest charge", "HSE06": -288.0, "DD-PBE0": -289.0, "r²SCAN": -284.0, "PBEsol": -169.0}, {"member": "v_In, S = 1/2", "note": "on site 2 of In's 2 kinds (6 O at a mean 2.19 Å in the crystal)", "HSE06": -316.0, "DD-PBE0": -317.0, "r²SCAN": -327.0, "PBEsol": -179.0}], "agreement": {"margin": 1.0, "all methods": {"on_each_member's_sign": {"agree": 2, "disagree": 0}, "on_each_pair's_order": {"agree": 1, "disagree": 0}}, "DD-PBE0 against HSE06": {"on_each_member's_sign": {"agree": 2, "disagree": 0}, "on_each_pair's_order": {"agree": 1, "disagree": 0}, "mean_difference": -1.0, "mean_absolute_difference_as_percent_of_the_mean_size": 0.3, "mean_absolute_difference_in_changes_between_members_as_percent_of_their_mean_size": 0.0}, "r²SCAN against HSE06": {"on_each_member's_sign": {"agree": 2, "disagree": 0}, "on_each_pair's_order": {"agree": 1, "disagree": 0}, "mean_difference": -3.5, "mean_absolute_difference_as_percent_of_the_mean_size": 2.5, "mean_absolute_difference_in_changes_between_members_as_percent_of_their_mean_size": 53.6}, "PBEsol against HSE06": {"on_each_member's_sign": {"agree": 2, "disagree": 0}, "on_each_pair's_order": {"agree": 1, "disagree": 0}, "mean_difference": 128.0, "mean_absolute_difference_as_percent_of_the_mean_size": 42.4, "mean_absolute_difference_in_changes_between_members_as_percent_of_their_mean_size": 64.3}}}, {"quantity": "the principal hyperfine coupling of ⁶⁷Zn, for the shell and along the axis where it's largest in HSE06, in MHz", "methods_and_checks": ["These are calculated by DFT in VASP, in HSE06, a dielectric-dependent PBE0, r²SCAN and PBEsol, all at HSE06's static structure, with no spin–orbit coupling. Even in the hybrids, a small isotropic part can be off by tens of per cent or more for that reason, as each record's tests on radicals show. Each cell has one k-point. For the same spin density a coupling goes as 1/S. Against measured couplings, HSE06's median error in size was 7% for nuclei other than transition-metal guests' own, which passed our check, and 39% for those, which missed it: d³ and d⁵ ions were too small, and the d⁷ and d⁸ ions of Co, Ni and Cu too large."], "members": [{"member": "v_Ga, S = 1/2", "note": "never the lowest charge. The a of Zn is rough here, as it leaves out the core's polarisation. VASP's term for that is 16% of it in PBEsol.", "HSE06": -34.0, "DD-PBE0": -33.8, "r²SCAN": -42.0}, {"member": "v_In, S = 1/2", "note": "on site 2 of In's 2 kinds (6 O at a mean 2.19 Å in the crystal)", "HSE06": -22.1, "DD-PBE0": -22.0, "r²SCAN": -33.3, "PBEsol": -27.4}]}]}